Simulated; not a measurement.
{"material": "Fm-3m Ar(111) on C2/c Ta₂O₅(100)", "family": "junctions of semiconductors and insulators", "design": {"substrate": "Ta2O5", "film": "Ar", "fit": 1}, "method": "One abrupt interface between two stoichiometric slabs in vacuum, at 0 K, with the film strained to the substrate. Indices are on the axes of each space group's standard setting. Each crystal was relaxed beforehand in r²SCAN+rVV10 in VASP. The learned potential PET-MAD ranked its faces and endings, and with D3 chose the arrangement, and but for magnetic metals and some other magnets set the film's thinning and inner displacements and each slab's far face, which DFT holds as they are. r²SCAN+rVV10 in our DFT code (PAW, 480 eV, dipole correction) relaxed up to 6 Å on each side of the interface, and the same atoms of each slab alone, for up to three pairs of endings. The values are those of the pair with the highest work of separation less the cost of its two cuts, which is the potential's less what the bare slabs gain in DFT. Band edges are those of the unstrained bulk crystals in HSE06, plus any spin–orbit shift from r²SCAN in VASP, lined up by the atoms' potentials in each slab's middle, and followed to the interface along any field there.", "check_against_measurements": {"summary": "The valence offsets were compared with published measurements on 103 pairs, whatever face was measured, and the conduction offsets on 40, many of them derived from measured gaps. They were 0.91 and 0.93 eV off (root mean square). Half of the valence offsets were within 0.38 eV, but 19 missed by over 1 eV, and the worst by 3.9 eV. Sorted afterwards, those with a face that is said to be made neutral by a partly filled plane, or with a warning of a field, did no better than predicting no change, and those with a gap of over 6 eV were about 1.2 eV off. The work and the dipole are unchecked. About a fifth of the library was added after this comparison: most of its magnets, ordered alloys and semimetals, every crystal of over 24 atoms, and those with Pr, Nd or a noble gas.", "properties": {"valence offset": {"bar": "missed, with a mean error in a change of 0.92 eV, against a bar of 0.35 and 1.76 for predicting no change", "least_change_taken_as_resolved": "0.95 eV"}, "conduction offset": {"bar": "missed, with a mean error in a change of 0.70 eV, against a bar of 0.35 and 1.42 for predicting no change", "least_change_taken_as_resolved": "0.95 eV"}}}, "known_limit": "Our DFT code often warns that a k-mesh, which is shifted off Γ, lacks the crystal's symmetry. For 107 bulk crystals with that warning, the HSE06 gaps were within 0.1 eV of VASP's. Its effect on the slabs is untested.", "warnings": ["This is the B form of Ta₂O₅, which is made under pressure, and not the form of usual films.", "Nothing tests how far the two crystals would react in time, or whether this interface could be grown. Other faces, endings or oxygen contents can give very different values."], "caution": "Some of these results are doubtful; see the notes after them.", "substrate": {"formula": "Ta2O5", "space_group": "C2/c", "lattice_lengths_A": [12.798, 4.838, 5.511], "face": "(100)", "cells_in_the_ending": 1, "outer_planes_before_relaxing": "O₂, Ta₂ at 0.8 Å, O₂ at 1.2 Å, O₂ at 2.5 Å", "on_the_relaxed_bare_face": "each element's outermost atom lies at a depth of 0.0 Å for O and 0.8 Å for Ta", "hse06_gap_eV": 4.69, "r2scan_rvv10_gap_without_spin_orbit_coupling_eV": 3.68, "spin_orbit_coupling_included": true, "bare_ionisation_energy_eV": 8.86, "bare_electron_affinity_eV": 4.17}, "film": {"formula": "Ar", "space_group": "Fm-3m", "lattice_lengths_A": [5.176, 5.176, 5.176], "face": "(111)", "cells_in_the_ending": 1, "outer_planes_before_relaxing": "Ar, Ar at 3.0 Å", "note": "The lattice lengths are the unstrained crystal's, and the bare levels the strained film's.", "hse06_gap_eV": 10.41, "r2scan_rvv10_gap_without_spin_orbit_coupling_eV": 9.53, "spin_orbit_coupling_included": false, "bare_ionisation_energy_eV": 10.9, "bare_electron_affinity_eV": 0.49}, "fit": "9 cells of Ar(111) on 4 of Ta₂O₅(100), with [1-10] along [001], in 106.6 Å² and 231 atoms; the film is strained by +1.7% and +0.4% in the plane and −0.8% along its normal", "values": {"valence_offset_eV": -2.13, "conduction_offset_eV": 3.6, "work_of_separation_J_per_m2": 0.15, "shortest_distance_across_A": 3.3, "interface_dipole_eV": -0.08, "alignment": "straddling (type I), with the lower conduction edge in Ta₂O₅ and the higher valence edge in Ta₂O₅"}, "standard_errors": {}, "definitions": {"valence_offset_eV": "The film's valence edge less the substrate's.", "conduction_offset_eV": "The film's conduction edge less the substrate's.", "work_of_separation_J_per_m2": "The energy to part the interface into two relaxed slabs, with the film still strained.", "shortest_distance_across_A": "The shortest distance between an atom of the substrate and one of the film.", "interface_dipole_eV": "How far joining raises the film's levels against the substrate's, from where a common vacuum level puts them."}, "search": ["the learned potential PET-MAD, with D3's dispersion, relaxed 32 placings, and has a work of separation of 0.12 J/m² for this one", "Ta₂O₅ ends, before relaxing and in one cell of its face, in O₂, Ta₂ at 0.8 Å, O₂ at 1.2 Å, O₂ at 2.5 Å"], "other_endings": [], "bonding": "shortest distance across 3.30 Å (Ar–O, the film's atom first); contacts within 1.17 times their covalent radii and 0.7 Å of both atoms' shortest: none", "structure": {"cell_A": [[0.0, 11.022, 0.0], [-9.676, -5.511, 0.0], [0.0, 0.0, 53.76]], "symbols": "O O Ta Ta O O O O O O Ta Ta O O O O Ta Ta O O O O O O Ta Ta O O O O Ta Ta O O O O O O Ta Ta O O O O Ta Ta O O O O O O Ta Ta O O O O Ta Ta O O O O O O Ta Ta O O O O Ta Ta O O O O O O Ta Ta O O O O Ta Ta O O O O O O Ta Ta O O O O Ta Ta O O O O O O Ta Ta O O O O Ta Ta O O O O O O Ta Ta O O O O Ta Ta O O O O O O Ta Ta O O O O Ta Ta O O O O O O Ta Ta O O O O Ta Ta O O O O O O Ta Ta O O Ar Ar Ar Ar Ar Ar Ar Ar Ar Ar Ar Ar Ar Ar Ar Ar Ar Ar Ar Ar Ar Ar Ar Ar Ar Ar Ar Ar Ar Ar Ar Ar Ar Ar Ar Ar Ar Ar Ar Ar Ar Ar Ar Ar Ar Ar Ar Ar Ar Ar Ar Ar Ar Ar Ar Ar Ar Ar Ar Ar Ar Ar Ar", "substrate_atoms": 168, "positions_from_the_learned_potential_A": [[-4.7, 5.14, 7.38], [-0.15, 2.39, 7.38], [-3.76, 3.65, 8.18], [-1.08, 0.89, 8.18], [-2.57, 2.12, 8.19], [-2.28, 4.88, 8.19], [-0.5, 0.99, 9.98], [-4.35, 3.74, 9.98], [-2.14, 2.86, 11.32], [-2.7, 0.11, 11.32], [-1.19, 1.34, 11.71], [-3.64, 4.09, 11.71], [-0.35, 5.05, 12.53], [-4.49, 2.29, 12.53], [-2.07, 1.22, 13.63], [-2.77, 3.98, 13.63], [-1.23, 4.94, 14.45], [-3.61, 2.19, 14.45], [-0.27, 3.41, 14.83], [-4.56, 0.66, 14.83], [-2.88, 2.55, 16.18], [-1.96, 5.3, 16.18], [-4.56, 4.44, 17.52], [-0.27, 1.68, 17.52], [-3.61, 2.91, 17.91], [-1.23, 0.15, 17.91], [-2.77, 1.12, 18.73], [-2.07, 3.88, 18.73], [-4.49, 2.8, 19.83], [-0.35, 0.05, 19.83], [-3.64, 1.0, 20.65], [-1.19, 3.75, 20.64], [-2.7, 4.98, 21.04], [-2.14, 2.23, 21.04], [-0.49, 4.11, 22.38], [-4.35, 1.36, 22.38], [-2.28, 0.22, 24.17], [-2.55, 2.97, 24.17], [-1.07, 4.2, 24.17], [-3.76, 1.45, 24.17], [-0.13, 2.71, 24.99], [-4.68, 5.46, 24.98], [-4.7, -0.37, 7.38], [-0.15, 7.9, 7.38], [-3.76, -1.86, 8.18], [-1.08, 6.4, 8.18], [-2.57, 7.63, 8.19], [-2.28, -0.63, 8.19], [-0.5, 6.5, 9.98], [-4.35, -1.77, 9.98], [-2.14, 8.37, 11.32], [-2.7, 5.62, 11.32], [-1.19, 6.85, 11.71], [-3.64, -1.42, 11.71], [-0.35, 10.56, 12.53], [-4.49, 7.8, 12.53], [-2.07, 6.73, 13.63], [-2.77, -1.53, 13.63], [-1.23, -0.57, 14.45], [-3.61, 7.7, 14.45], [-0.27, 8.93, 14.83], [-4.56, 6.17, 14.83], [-2.88, 8.06, 16.18], [-1.96, -0.21, 16.18], [-4.56, -1.07, 17.52], [-0.27, 7.19, 17.52], [-3.61, 8.42, 17.91], [-1.23, 5.66, 17.91], [-2.77, 6.63, 18.73], [-2.07, 9.39, 18.73], [-4.49, 8.31, 19.83], [-0.35, 5.56, 19.83], [-3.64, 6.51, 20.64], [-1.19, 9.27, 20.64], [-2.7, -0.53, 21.04], [-2.14, 7.74, 21.04], [-0.49, 9.63, 22.38], [-4.35, 6.87, 22.37], [-2.28, 5.73, 24.15], [-2.55, 8.48, 24.17], [-1.07, 9.72, 24.17], [-3.75, 6.96, 24.16], [-0.13, 8.22, 24.99], [-4.69, -0.05, 24.99], [-9.54, -0.37, 7.38], [-4.99, 7.9, 7.38], [-8.6, -1.86, 8.18], [-5.92, 6.4, 8.18], [-7.41, -3.39, 8.19], [-7.12, -0.63, 8.19], [-5.33, 6.5, 9.98], [-9.18, -1.77, 9.98], [-6.98, -2.65, 11.32], [-7.54, 5.62, 11.32], [-6.03, 6.85, 11.71], [-8.48, -1.42, 11.71], [-5.19, -0.46, 12.53], [-9.33, -3.22, 12.53], [-6.91, 6.73, 13.63], [-7.6, -1.53, 13.63], [-6.07, -0.57, 14.45], [-8.44, -3.32, 14.45], [-5.11, -2.1, 14.83], [-9.4, -4.85, 14.83], [-7.72, -2.96, 16.18], [-6.8, -0.21, 16.18], [-9.4, -1.07, 17.52], [-5.11, 7.19, 17.52], [-8.44, -2.6, 17.91], [-6.07, 5.66, 17.91], [-7.6, 6.63, 18.73], [-6.91, -1.64, 18.73], [-9.33, -2.71, 19.83], [-5.18, 5.56, 19.83], [-8.48, -4.51, 20.65], [-6.03, -1.76, 20.64], [-7.54, -0.53, 21.04], [-6.98, -3.28, 21.04], [-5.33, -1.39, 22.38], [-9.18, -4.16, 22.38], [-7.11, 5.73, 24.19], [-7.39, -2.54, 24.17], [-5.91, -1.31, 24.17], [-8.59, -4.06, 24.17], [-4.97, -2.8, 24.98], [-9.54, -0.04, 24.99], [-9.54, 5.14, 7.38], [-4.99, 2.39, 7.38], [-8.6, 3.65, 8.18], [-5.92, 0.89, 8.18], [-7.41, 2.12, 8.19], [-7.12, 4.88, 8.19], [-5.33, 0.99, 9.98], [-9.18, 3.74, 9.98], [-6.98, 2.86, 11.32], [-7.54, 0.11, 11.32], [-6.03, 1.34, 11.71], [-8.48, 4.09, 11.71], [-5.19, 5.05, 12.53], [-9.33, 2.29, 12.53], [-6.91, 1.22, 13.63], [-7.6, 3.98, 13.63], [-6.07, 4.94, 14.45], [-8.44, 2.19, 14.45], [-5.11, 3.41, 14.83], [-9.4, 0.66, 14.83], [-7.72, 2.55, 16.18], [-6.8, 5.3, 16.18], [-9.4, 4.44, 17.52], [-5.11, 1.68, 17.52], [-8.44, 2.91, 17.91], [-6.07, 0.15, 17.91], [-7.6, 1.12, 18.73], [-6.91, 3.88, 18.73], [-9.33, 2.8, 19.83], [-5.19, 0.05, 19.83], [-8.48, 1.0, 20.65], [-6.03, 3.75, 20.65], [-7.54, 4.98, 21.04], [-6.98, 2.23, 21.04], [-5.33, 4.12, 22.38], [-9.19, 1.36, 22.38], [-7.12, 0.22, 24.18], [-7.39, 2.97, 24.15], [-5.91, 4.2, 24.17], [-8.6, 1.45, 24.17], [-4.98, 2.71, 25.0], [-9.53, 5.47, 24.99], [-4.0, -0.56, 46.38], [-1.86, -0.56, 43.32], [-2.93, 1.27, 40.21], [-4.0, -0.56, 37.25], [-1.85, -0.56, 34.28], [-0.88, 1.23, 31.21], [-2.11, -0.72, 28.1], [-4.0, 3.11, 46.38], [-1.86, 3.11, 43.32], [-2.93, 4.95, 40.21], [-4.0, 3.11, 37.25], [-1.85, 3.11, 34.28], [-0.88, 4.91, 31.16], [-2.11, 2.96, 28.18], [-4.0, 6.79, 46.38], [-1.86, 6.78, 43.32], [-2.93, 8.62, 40.21], [-4.0, 6.78, 37.25], [-1.85, 6.78, 34.28], [-0.9, 8.58, 31.15], [-2.01, 6.6, 28.0], [-0.77, 1.28, 46.38], [-8.31, -4.24, 43.32], [-9.38, -2.4, 40.21], [-0.78, 1.27, 37.25], [-8.3, -4.24, 34.28], [-7.29, -2.43, 31.31], [-8.49, -4.33, 28.25], [-0.77, 4.95, 46.38], [-8.31, -0.56, 43.32], [-9.38, 1.27, 40.21], [-0.78, 4.95, 37.25], [-8.3, -0.56, 34.28], [-7.31, 1.26, 31.28], [-8.44, -0.7, 28.24], [-0.77, 8.62, 46.38], [-8.31, 3.11, 43.32], [-9.38, 4.95, 40.21], [-0.78, 8.62, 37.25], [-8.3, 3.11, 34.28], [-7.31, 4.92, 31.28], [-8.45, 3.05, 28.22], [-7.22, -2.4, 46.38], [-5.08, -2.4, 43.32], [-6.15, -0.56, 40.21], [-7.23, -2.4, 37.25], [-5.08, -2.4, 34.28], [-4.07, -0.55, 31.26], [-5.25, -2.51, 28.36], [-7.22, 1.28, 46.38], [-5.08, 1.27, 43.32], [-6.15, 3.11, 40.21], [-7.23, 1.27, 37.25], [-5.08, 1.27, 34.28], [-4.07, 3.09, 31.26], [-5.29, 1.18, 28.29], [-7.22, 4.95, 46.38], [-5.08, 4.95, 43.32], [-6.15, 6.78, 40.21], [-7.23, 4.95, 37.25], [-5.08, 4.95, 34.28], [-4.02, 6.75, 31.23], [-5.26, 4.86, 28.33]], "relaxed_positions_A": [[-4.7, 5.14, 7.38], [-0.15, 2.39, 7.38], [-3.76, 3.65, 8.18], [-1.08, 0.89, 8.18], [-2.57, 2.12, 8.19], [-2.28, 4.88, 8.19], [-0.5, 0.99, 9.98], [-4.35, 3.74, 9.98], [-2.14, 2.86, 11.32], [-2.7, 0.11, 11.32], [-1.19, 1.34, 11.71], [-3.64, 4.09, 11.71], [-0.35, 5.05, 12.53], [-4.49, 2.29, 12.53], [-2.07, 1.22, 13.63], [-2.77, 3.98, 13.63], [-1.23, 4.94, 14.45], [-3.61, 2.19, 14.45], [-0.27, 3.41, 14.83], [-4.56, 0.66, 14.83], [-2.88, 2.55, 16.18], [-1.96, 5.3, 16.18], [-4.56, 4.44, 17.52], [-0.27, 1.68, 17.52], [-3.61, 2.91, 17.91], [-1.23, 0.15, 17.91], [-2.77, 1.12, 18.73], [-2.07, 3.88, 18.73], [-4.49, 2.81, 19.84], [-0.35, 0.05, 19.84], [-3.65, 1.02, 20.65], [-1.19, 3.77, 20.65], [-2.7, 5.0, 21.04], [-2.14, 2.24, 21.04], [-0.48, 4.1, 22.39], [-4.35, 1.36, 22.39], [-2.28, 0.21, 24.14], [-2.56, 2.96, 24.15], [-1.08, 4.2, 24.18], [-3.76, 1.45, 24.18], [-0.15, 2.69, 24.99], [-4.67, 5.45, 24.98], [-4.7, -0.37, 7.38], [-0.15, 7.9, 7.38], [-3.76, -1.86, 8.18], [-1.08, 6.4, 8.18], [-2.57, 7.63, 8.19], [-2.28, -0.63, 8.19], [-0.5, 6.5, 9.98], [-4.35, -1.77, 9.98], [-2.14, 8.37, 11.32], [-2.7, 5.62, 11.32], [-1.19, 6.85, 11.71], [-3.64, -1.42, 11.71], [-0.35, 10.56, 12.53], [-4.49, 7.8, 12.53], [-2.07, 6.73, 13.63], [-2.77, -1.53, 13.63], [-1.23, -0.57, 14.45], [-3.61, 7.7, 14.45], [-0.27, 8.93, 14.83], [-4.56, 6.17, 14.83], [-2.88, 8.06, 16.18], [-1.96, -0.21, 16.18], [-4.56, -1.07, 17.52], [-0.27, 7.19, 17.52], [-3.61, 8.42, 17.91], [-1.23, 5.66, 17.91], [-2.77, 6.63, 18.73], [-2.07, 9.39, 18.73], [-4.49, 8.32, 19.84], [-0.35, 5.56, 19.84], [-3.65, 6.53, 20.65], [-1.19, 9.28, 20.65], [-2.7, -0.51, 21.04], [-2.14, 7.75, 21.04], [-0.49, 9.62, 22.39], [-4.35, 6.87, 22.38], [-2.27, 5.72, 24.12], [-2.56, 8.48, 24.15], [-1.08, 9.72, 24.18], [-3.76, 6.96, 24.18], [-0.15, 8.2, 24.99], [-4.68, -0.06, 24.99], [-9.54, -0.37, 7.38], [-4.99, 7.9, 7.38], [-8.6, -1.86, 8.18], [-5.92, 6.4, 8.18], [-7.41, -3.39, 8.19], [-7.12, -0.63, 8.19], [-5.33, 6.5, 9.98], [-9.18, -1.77, 9.98], [-6.98, -2.65, 11.32], [-7.54, 5.62, 11.32], [-6.03, 6.85, 11.71], [-8.48, -1.42, 11.71], [-5.19, -0.46, 12.53], [-9.33, -3.22, 12.53], [-6.91, 6.73, 13.63], [-7.6, -1.53, 13.63], [-6.07, -0.57, 14.45], [-8.44, -3.32, 14.45], [-5.11, -2.1, 14.83], [-9.4, -4.85, 14.83], [-7.72, -2.96, 16.18], [-6.8, -0.21, 16.18], [-9.4, -1.07, 17.52], [-5.11, 7.19, 17.52], [-8.44, -2.6, 17.91], [-6.07, 5.66, 17.91], [-7.6, 6.63, 18.73], [-6.91, -1.64, 18.73], [-9.33, -2.7, 19.84], [-5.19, 5.56, 19.84], [-8.48, -4.49, 20.65], [-6.03, -1.74, 20.65], [-7.53, -0.51, 21.04], [-6.98, -3.27, 21.04], [-5.33, -1.4, 22.39], [-9.18, -4.16, 22.39], [-7.11, 5.72, 24.17], [-7.4, -2.55, 24.14], [-5.91, -1.31, 24.18], [-8.6, -4.06, 24.19], [-4.99, -2.82, 24.98], [-9.53, -0.06, 24.99], [-9.54, 5.14, 7.38], [-4.99, 2.39, 7.38], [-8.6, 3.65, 8.18], [-5.92, 0.89, 8.18], [-7.41, 2.12, 8.19], [-7.12, 4.88, 8.19], [-5.33, 0.99, 9.98], [-9.18, 3.74, 9.98], [-6.98, 2.86, 11.32], [-7.54, 0.11, 11.32], [-6.03, 1.34, 11.71], [-8.48, 4.09, 11.71], [-5.19, 5.05, 12.53], [-9.33, 2.29, 12.53], [-6.91, 1.22, 13.63], [-7.6, 3.98, 13.63], [-6.07, 4.94, 14.45], [-8.44, 2.19, 14.45], [-5.11, 3.41, 14.83], [-9.4, 0.66, 14.83], [-7.72, 2.55, 16.18], [-6.8, 5.3, 16.18], [-9.4, 4.44, 17.52], [-5.11, 1.68, 17.52], [-8.44, 2.91, 17.91], [-6.07, 0.15, 17.91], [-7.6, 1.12, 18.73], [-6.91, 3.88, 18.73], [-9.33, 2.81, 19.84], [-5.19, 0.05, 19.84], [-8.48, 1.02, 20.65], [-6.03, 3.77, 20.65], [-7.53, 5.0, 21.04], [-6.98, 2.24, 21.04], [-5.33, 4.11, 22.39], [-9.19, 1.35, 22.39], [-7.12, 0.21, 24.16], [-7.4, 2.96, 24.14], [-5.91, 4.2, 24.18], [-8.6, 1.45, 24.18], [-4.99, 2.69, 24.99], [-9.53, 5.45, 24.99], [-4.1, -0.59, 46.23], [-1.96, -0.6, 43.17], [-3.03, 1.24, 40.06], [-4.1, -0.6, 37.09], [-1.95, -0.6, 34.13], [-0.88, 1.24, 31.1], [-2.03, -0.7, 27.78], [-4.1, 3.08, 46.23], [-1.96, 3.08, 43.17], [-3.03, 4.91, 40.06], [-4.1, 3.08, 37.09], [-1.95, 3.08, 34.13], [-0.88, 4.91, 31.08], [-2.06, 3.0, 27.96], [-4.1, 6.75, 46.23], [-1.96, 6.75, 43.17], [-3.03, 8.59, 40.06], [-4.1, 6.75, 37.09], [-1.95, 6.75, 34.13], [-0.88, 8.59, 31.06], [-2.03, 6.68, 27.69], [-0.87, 1.24, 46.23], [-8.41, -4.27, 43.17], [-9.48, -2.43, 40.06], [-0.88, 1.24, 37.09], [-8.4, -4.27, 34.13], [-7.33, -2.44, 31.18], [-8.45, -4.31, 28.05], [-0.87, 4.92, 46.23], [-8.41, -0.6, 43.17], [-9.48, 1.24, 40.06], [-0.88, 4.91, 37.09], [-8.4, -0.6, 34.13], [-7.33, 1.24, 31.16], [-8.44, -0.69, 28.1], [-0.87, 8.59, 46.23], [-8.41, 3.08, 43.17], [-9.48, 4.91, 40.06], [-0.88, 8.59, 37.09], [-8.4, 3.08, 34.13], [-7.33, 4.92, 31.17], [-8.43, 3.03, 28.05], [-7.32, -2.43, 46.23], [-5.18, -2.43, 43.17], [-6.25, -0.6, 40.06], [-7.33, -2.43, 37.09], [-5.18, -2.43, 34.13], [-4.07, -0.59, 31.16], [-5.23, -2.48, 28.25], [-7.32, 1.24, 46.23], [-5.18, 1.24, 43.17], [-6.25, 3.08, 40.06], [-7.33, 1.24, 37.09], [-5.18, 1.24, 34.13], [-4.09, 3.07, 31.18], [-5.26, 1.18, 28.16], [-7.32, 4.92, 46.23], [-5.18, 4.91, 43.17], [-6.25, 6.75, 40.06], [-7.33, 4.91, 37.09], [-5.18, 4.91, 34.13], [-4.06, 6.74, 31.16], [-5.25, 4.85, 28.21]], "largest_force_eV_per_A": 0.058}, "notes_on_the_results": {"warnings": ["The joined cell has rearranged, moving an atom of Ar in Ar by 2.2 Å, and another search could end elsewhere.", "Alone, the slab of Ar has rearranged, moving an atom of Ar by 2.1 Å, much as in the joined cell. Its bare levels are that slab's, and the work is measured against it."]}, "run_times": ["structure search with the learned potential PET-MAD and D3 (231 atoms): 664 s on 16 vCPUs (AMD EPYC).", "r²SCAN+rVV10 potentials and edges of a bulk crystal in our DFT code, 2 runs (1 to 14 atoms): 9 s each on 16 vCPUs (Intel Xeon).", "HSE06 band edges of a bulk crystal in our DFT code, 2 runs (1 to 14 atoms): 5 to 10 s each on 16 vCPUs (AMD EPYC).", "r²SCAN+rVV10 relaxation of a slab in our DFT code, 3 runs (63 to 231 atoms): 25 to 518 s each on 16 vCPUs (AMD EPYC, Intel Xeon).", "r²SCAN+rVV10 single point of a slab in our DFT code, 3 runs (63 to 231 atoms): 29 to 123 s each on 16 vCPUs (AMD EPYC, Intel Xeon)."]}